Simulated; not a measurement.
{"series": "Fe clusters on monolayer WS₂", "what_changes": "the number of atoms", "about": "These values are gathered from the members' own records, and the series may have further members that aren't given here. A pair of members is compared in the methods that have both. The methods disagree on it if two put it in opposite orders, each by more than any stated margin, and it's otherwise too close to tell if one is within that margin. Signs are counted likewise. A percentage is null where the mean size is within the margin. Agreement between methods doesn't show that they're right.", "quantities": [{"quantity": "heaped less flat, for the whole cluster (positive if flat is lower), in eV", "methods_and_checks": ["Slab DFT in our DFT code, on the lowest flat and heaped clusters that a search with learned potentials and DFT found. Each semilocal method relaxed those, and any hybrid's or VASP's values are single points. A positive binding is a gain. One that breaks or much stretches a bond of the slab counts as reacted, and is used only where no other was found, or where most clusters react. A cluster is heaped if an atom sits on top of others, or stands over 1.2 Å above one and clearly further from the slab, so an upright one counts. Any other is called flat, and can be tilted, puckered or even three-dimensional. Either may be a saddle. This method missed our own marks against measurements. In r²SCAN+rVV10, dimers' binding on metals had a median error of 47% (0.09 eV; always guessing the measured median gives 34%), too strong in 6 of 14, with the right sign in 10 of 11 changes over 0.1 eV. Lone atoms' binding, nearly all on metals, had a median error of 26% (0.53 eV; always guessing the measured median gives 15%), too strong in 21 of 26, with the right sign in 48 of 62 changes over 0.1 eV. Whether the flat cluster of six is the lower gave the observed wetting in 50 of 59 pairs, and wrongly said 'wets' in 9 and 'does not wet' in 0, while guessing that metals alone are wetted gets 50. No nitride, silica or passivated face was among these. The search can miss a form's lowest cluster, and the slab, its mesh or a sheet's cell can be too small. A search of twice the effort from another seed, on 25 random pairs whose surface mostly stays intact, ended over 0.1 eV lower for 8 of 129 structures and as much higher for 1 (by at most 1.2 eV, or 11% of that one's binding against free atoms). It found 6 forms that the first hadn't, and missed 3. With a denser mesh (and a metal one layer thicker) or a wider sheet, the binding per atom of 12 clusters of four against free atoms moved by at most 0.09 eV (2%). Heaped less flat moved by at most 0.11 eV (10% of its mean size), but for one case whose new search missed the lowest heap, by 2.0 eV."], "members": [{"member": "2 atoms", "note": "A reacted structure lies 2.1 eV lower in r²SCAN+rVV10. Its own record lists doubts.", "r²SCAN+rVV10": 0.15, "PBEsol": 0.73, "rev-vdW-DF2": 0.3, "HSE06+D3(BJ)": -0.21}, {"member": "3 atoms", "note": "Its flat form's atoms differ in height by 1.1 Å, so that form isn't a level layer. A reacted structure lies 2.9 eV lower in r²SCAN+rVV10. Its own record lists doubts.", "r²SCAN+rVV10": 0.06, "PBEsol": 0.34, "rev-vdW-DF2": 0.02}, {"member": "4 atoms", "note": "Its flat form's atoms differ in height by 1.2 Å, so that form isn't a level layer. Its own record lists doubts.", "r²SCAN+rVV10": -0.59, "PBEsol": -0.97, "rev-vdW-DF2": -0.75, "HSE06+D3(BJ)": -0.14}, {"member": "5 atoms", "note": "Its flat form's atoms differ in height by 0.8 Å, so that form isn't a level layer. Its own record lists doubts.", "r²SCAN+rVV10": -0.92, "PBEsol": -0.79, "rev-vdW-DF2": -0.98}, {"member": "6 atoms", "note": "Its flat form's atoms differ in height by 1.6 Å, so that form isn't a level layer. Its own record lists doubts.", "r²SCAN+rVV10": -1.63, "PBEsol": -2.01, "HSE06+D3(BJ)": -0.92}], "agreement": {"margin": 0.05, "all methods": {"on_each_member's_sign": {"agree": 3, "disagree": 1, "too_close_to_tell": 1}, "on_each_pair's_order": {"agree": 8, "disagree": 2}}, "PBEsol against r²SCAN+rVV10": {"on_each_member's_sign": {"agree": 5, "disagree": 0}, "on_each_pair's_order": {"agree": 9, "disagree": 1}, "mean_difference": 0.046, "mean_absolute_difference_as_percent_of_the_mean_size": 52.2, "mean_absolute_difference_in_changes_between_members_as_percent_of_their_mean_size": 56.8}, "rev-vdW-DF2 against r²SCAN+rVV10": {"on_each_member's_sign": {"agree": 3, "disagree": 0, "too_close_to_tell": 1}, "on_each_pair's_order": {"agree": 6, "disagree": 0}, "mean_difference": -0.0275, "mean_absolute_difference_as_percent_of_the_mean_size": 23.8, "mean_absolute_difference_in_changes_between_members_as_percent_of_their_mean_size": 24.6}, "HSE06+D3(BJ) against r²SCAN+rVV10": {"on_each_member's_sign": {"agree": 2, "disagree": 1}, "on_each_pair's_order": {"agree": 2, "disagree": 1}, "mean_difference": 0.267, "mean_absolute_difference_as_percent_of_the_mean_size": 64.1, "mean_absolute_difference_in_changes_between_members_as_percent_of_their_mean_size": 60.1}}}, {"quantity": "binding of the last atom, against a lone adatom, in eV", "methods_and_checks": ["Slab DFT in our DFT code, on the lowest flat and heaped clusters that a search with learned potentials and DFT found. Each semilocal method relaxed those, and any hybrid's or VASP's values are single points. A positive binding is a gain. One that breaks or much stretches a bond of the slab counts as reacted, and is used only where no other was found, or where most clusters react. A cluster is heaped if an atom sits on top of others, or stands over 1.2 Å above one and clearly further from the slab, so an upright one counts. Any other is called flat, and can be tilted, puckered or even three-dimensional. Either may be a saddle. This method missed our own marks against measurements. In r²SCAN+rVV10, dimers' binding on metals had a median error of 47% (0.09 eV; always guessing the measured median gives 34%), too strong in 6 of 14, with the right sign in 10 of 11 changes over 0.1 eV. Lone atoms' binding, nearly all on metals, had a median error of 26% (0.53 eV; always guessing the measured median gives 15%), too strong in 21 of 26, with the right sign in 48 of 62 changes over 0.1 eV. Whether the flat cluster of six is the lower gave the observed wetting in 50 of 59 pairs, and wrongly said 'wets' in 9 and 'does not wet' in 0, while guessing that metals alone are wetted gets 50. No nitride, silica or passivated face was among these. The search can miss a form's lowest cluster, and the slab, its mesh or a sheet's cell can be too small. A search of twice the effort from another seed, on 25 random pairs whose surface mostly stays intact, ended over 0.1 eV lower for 8 of 129 structures and as much higher for 1 (by at most 1.2 eV, or 11% of that one's binding against free atoms). It found 6 forms that the first hadn't, and missed 3. With a denser mesh (and a metal one layer thicker) or a wider sheet, the binding per atom of 12 clusters of four against free atoms moved by at most 0.09 eV (2%). Heaped less flat moved by at most 0.11 eV (10% of its mean size), but for one case whose new search missed the lowest heap, by 2.0 eV."], "members": [{"member": "2 atoms", "note": "A reacted structure lies 2.1 eV lower in r²SCAN+rVV10. Its own record lists doubts.", "r²SCAN+rVV10": 0.46, "PBEsol": 0.65, "rev-vdW-DF2": 0.59, "HSE06+D3(BJ)": 0.76}, {"member": "3 atoms", "note": "Its flat form's atoms differ in height by 1.1 Å, so that form isn't a level layer. A reacted structure lies 2.9 eV lower in r²SCAN+rVV10. Its own record lists doubts.", "r²SCAN+rVV10": 1.31, "PBEsol": 1.07, "rev-vdW-DF2": 1.25}, {"member": "4 atoms", "note": "Its flat form's atoms differ in height by 1.2 Å, so that form isn't a level layer. Its own record lists doubts.", "r²SCAN+rVV10": 1.79, "PBEsol": 1.72, "rev-vdW-DF2": 1.8}, {"member": "5 atoms", "note": "Its flat form's atoms differ in height by 0.8 Å, so that form isn't a level layer. Its own record lists doubts.", "r²SCAN+rVV10": 1.55, "PBEsol": 1.01, "rev-vdW-DF2": 1.36}, {"member": "6 atoms", "note": "Its flat form's atoms differ in height by 1.6 Å, so that form isn't a level layer. Its own record lists doubts.", "r²SCAN+rVV10": 2.02, "PBEsol": 2.07, "rev-vdW-DF2": 2.03}], "agreement": {"margin": 0.05, "all methods": {"on_each_member's_sign": {"agree": 5, "disagree": 0}, "on_each_pair's_order": {"agree": 9, "disagree": 1}}, "PBEsol against r²SCAN+rVV10": {"on_each_member's_sign": {"agree": 5, "disagree": 0}, "on_each_pair's_order": {"agree": 9, "disagree": 1}, "mean_difference": -0.122, "mean_absolute_difference_as_percent_of_the_mean_size": 15.3, "mean_absolute_difference_in_changes_between_members_as_percent_of_their_mean_size": 48.6}, "rev-vdW-DF2 against r²SCAN+rVV10": {"on_each_member's_sign": {"agree": 5, "disagree": 0}, "on_each_pair's_order": {"agree": 10, "disagree": 0}, "mean_difference": -0.02, "mean_absolute_difference_as_percent_of_the_mean_size": 5.6, "mean_absolute_difference_in_changes_between_members_as_percent_of_their_mean_size": 19.7}}}, {"quantity": "energy per atom over the bulk metal, in eV", "methods_and_checks": ["Slab DFT in our DFT code, on the lowest flat and heaped clusters that a search with learned potentials and DFT found. Each semilocal method relaxed those, and any hybrid's or VASP's values are single points. A positive binding is a gain. One that breaks or much stretches a bond of the slab counts as reacted, and is used only where no other was found, or where most clusters react. A cluster is heaped if an atom sits on top of others, or stands over 1.2 Å above one and clearly further from the slab, so an upright one counts. Any other is called flat, and can be tilted, puckered or even three-dimensional. Either may be a saddle. This method missed our own marks against measurements. In r²SCAN+rVV10, dimers' binding on metals had a median error of 47% (0.09 eV; always guessing the measured median gives 34%), too strong in 6 of 14, with the right sign in 10 of 11 changes over 0.1 eV. Lone atoms' binding, nearly all on metals, had a median error of 26% (0.53 eV; always guessing the measured median gives 15%), too strong in 21 of 26, with the right sign in 48 of 62 changes over 0.1 eV. Whether the flat cluster of six is the lower gave the observed wetting in 50 of 59 pairs, and wrongly said 'wets' in 9 and 'does not wet' in 0, while guessing that metals alone are wetted gets 50. No nitride, silica or passivated face was among these. The search can miss a form's lowest cluster, and the slab, its mesh or a sheet's cell can be too small. A search of twice the effort from another seed, on 25 random pairs whose surface mostly stays intact, ended over 0.1 eV lower for 8 of 129 structures and as much higher for 1 (by at most 1.2 eV, or 11% of that one's binding against free atoms). It found 6 forms that the first hadn't, and missed 3. With a denser mesh (and a metal one layer thicker) or a wider sheet, the binding per atom of 12 clusters of four against free atoms moved by at most 0.09 eV (2%). Heaped less flat moved by at most 0.11 eV (10% of its mean size), but for one case whose new search missed the lowest heap, by 2.0 eV."], "members": [{"member": "2 atoms", "note": "A reacted structure lies 2.1 eV lower in r²SCAN+rVV10. Its own record lists doubts.", "r²SCAN+rVV10": 3.01, "PBEsol": 2.76, "rev-vdW-DF2": 2.78}, {"member": "3 atoms", "note": "Its flat form's atoms differ in height by 1.1 Å, so that form isn't a level layer. A reacted structure lies 2.9 eV lower in r²SCAN+rVV10. Its own record lists doubts.", "r²SCAN+rVV10": 2.65, "PBEsol": 2.51, "rev-vdW-DF2": 2.47}, {"member": "4 atoms", "note": "Its flat form's atoms differ in height by 1.2 Å, so that form isn't a level layer. Its own record lists doubts.", "r²SCAN+rVV10": 2.35, "PBEsol": 2.23, "rev-vdW-DF2": 2.17}, {"member": "5 atoms", "note": "Its flat form's atoms differ in height by 0.8 Å, so that form isn't a level layer. Its own record lists doubts.", "r²SCAN+rVV10": 2.22, "PBEsol": 2.2, "rev-vdW-DF2": 2.08}, {"member": "6 atoms", "note": "Its flat form's atoms differ in height by 1.6 Å, so that form isn't a level layer. Its own record lists doubts.", "r²SCAN+rVV10": 2.05, "PBEsol": 2.0, "rev-vdW-DF2": 1.91}], "agreement": {"margin": 0.04, "all methods": {"on_each_member's_sign": {"agree": 5, "disagree": 0}, "on_each_pair's_order": {"agree": 9, "disagree": 0, "too_close_to_tell": 1}}, "PBEsol against r²SCAN+rVV10": {"on_each_member's_sign": {"agree": 5, "disagree": 0}, "on_each_pair's_order": {"agree": 9, "disagree": 0, "too_close_to_tell": 1}, "mean_difference": -0.116, "mean_absolute_difference_as_percent_of_the_mean_size": 4.7, "mean_absolute_difference_in_changes_between_members_as_percent_of_their_mean_size": 23.4}, "rev-vdW-DF2 against r²SCAN+rVV10": {"on_each_member's_sign": {"agree": 5, "disagree": 0}, "on_each_pair's_order": {"agree": 10, "disagree": 0}, "mean_difference": -0.174, "mean_absolute_difference_as_percent_of_the_mean_size": 7.1, "mean_absolute_difference_in_changes_between_members_as_percent_of_their_mean_size": 9.4}}}]}